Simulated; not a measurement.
{"material": "A monolayer of In₂S₃, of α-In₂Se₃'s type, in a vertical field", "series": ["A monolayer of In₂S₃, of α-In₂Se₃'s type: the vertical field changes"], "method": "Plane-wave PAW DFT in VASP, for free-standing layers, in r²SCAN+rVV10, PBEsol and LDA at 500 eV and 9×9 k-points. Each method's structures were relaxed with no field or carriers, and their atoms are held, so only the electrons respond. A uniform field is applied across the layers, with a dipole correction. The stated field is the one in the vacuum, which is D/ε₀, and is positive upward. HSE06 gives single points on the r²SCAN+rVV10 structures, at 350 eV and 6×6 k-points. Levels are generalised Kohn–Sham ones, on the mesh and the lines of symmetry, or for HSE06 on its mesh and at the main method's edges and valleys. There is no spin or spin–orbit coupling. Each layer's type of structure is assumed, and it may never have been made in that form. The FFT grids are set by hand, so that compared runs share them, and VASP warns wherever one is under its accurate size.", "definitions": "The cell is hexagonal, with 5 atoms. In the polar form the planes are stacked as AbBcA from the bottom, so that the lower metal is fourfold and the upper one sixfold, and reversal swaps those. The polar shift is the middle anion's height over the metals' mean. A metal counts as sixfold if its second distance to that anion is under 1.38 times its first, unless both metals' are over 1.3 times and they have slid over 0.3 of the lattice constant from the stacking AbCaB. The top of the reversal is the highest point of the path by which every cell reverses at once, with the lattice held and with no field or carriers. Its mirror image is then as high, and a path through a symmetric midway form crosses both. The opposite polarity is the polar form's mirror image, and so has these gaps and energies, and the opposite steps, at the opposite fields. The potential's step is the electrostatic potential in the vacuum above less that below, and so is positive where the dipole points up. Here the applied field's own drop is taken out, so the step has the layers' own dipole and the induced one. The screened thickness is the step's slope against the field, which for a uniform slab is its thickness times 1 − 1/ε. A gap is null where it wasn't calculated, or where the vacuum's own levels come near the conduction edge. Each list runs over the stated points.", "known_errors": ["The response to a field wasn't checked against measurements.", "With the atoms held, the lattice's own response is missing.", "Band edges and gaps weren't checked against measurements. These methods' gaps, HSE06's included, are usually under a free layer's quasiparticle gap."], "fields_V_per_nm": [-2, -1, -0.4, 0, 0.4, 1, 2], "polar form": {"potential's_step_mV": {"r²SCAN+rVV10": [-3172.9, -2406.1, -1945.8, -1639.0, -1332.0, -871.3, -102.9], "PBEsol": [-3056.0, -2278.0, -1811.0, -1499.6, -1188.2, -720.7, 59.1], "LDA": [-3088.4, -2310.0, -1842.7, -1531.1, -1219.4, -751.7, 28.5], "HSE06": [-3213.3, null, null, -1691.3, null, null, -167.2]}, "screened_thickness_A": {"r²SCAN+rVV10": 7.68, "PBEsol": 7.79, "LDA": 7.79, "HSE06": 7.62}, "gap_eV": {"r²SCAN+rVV10": [1.712, 1.667, 1.64, 1.622, 1.603, 1.575, 1.528], "PBEsol": [1.255, 1.217, 1.194, 1.179, 1.163, 1.14, 1.101], "LDA": [1.213, 1.176, 1.153, 1.138, 1.123, 1.1, 1.061], "HSE06": [2.18, null, null, 2.081, null, null, 1.977]}}, "energies_meV_per_cell": {"the top of the reversal over the polar form": {"r²SCAN+rVV10": [66.38, 45.45, 32.93, 24.6, 16.28, 3.82, -16.88], "PBEsol": [67.38, 48.5, 37.21, 29.7, 22.2, 10.98, -7.64], "LDA": [31.55, 29.35, 28.06, 27.21, 26.38, 25.15, 23.16]}, "the mirror image of the reversal's top over the polar form": {"r²SCAN+rVV10": [30.08, 27.3, 25.67, 24.6, 23.54, 21.97, 19.42], "PBEsol": [35.14, 32.38, 30.76, 29.7, 28.65, 27.11, 24.6], "LDA": [66.04, 46.6, 34.96, 27.21, 19.48, 7.9, -11.33]}}, "r²SCAN+rVV10_structure_of_the_polar_form": {"cell_A": [[3.3512, -1.9348, 0.0], [3.3512, 1.9348, 0.0], [0.0, 0.0, 21.0]], "fractional_positions": {"S": "0.0000 0.0000 0.3485; 0.3333 0.3333 0.5165; 0.0000 0.0000 0.6513", "In": "0.3333 0.3333 0.4031; 0.6667 0.6667 0.5941"}}, "run_times": ["r²SCAN+rVV10 relaxation in VASP, 4 runs (5 atoms): 77 to 680 s each on 8 vCPUs (AMD EPYC).", "r²SCAN+rVV10 relaxation in VASP, 6 runs (5 atoms): 385 to 965 s each on 16 vCPUs (AMD EPYC, Intel Xeon).", "r²SCAN+rVV10 elastic band in VASP, 5 runs (5 atoms): 431 to 1,926 s each on 32 vCPUs (AMD EPYC, Intel Xeon).", "r²SCAN+rVV10 single point and bands in a field in VASP, 6 runs (5 atoms): 88 to 163 s each on 16 vCPUs (AMD EPYC, Intel Xeon).", "r²SCAN+rVV10 single point and bands in VASP (5 atoms): 137 s on 16 vCPUs (AMD EPYC).", "r²SCAN+rVV10 single point and bands in a field in VASP, 6 runs (5 atoms): 76 to 192 s each on 32 vCPUs (AMD EPYC, Intel Xeon).", "r²SCAN+rVV10 single point and bands in VASP (5 atoms): 76 s on 32 vCPUs (AMD EPYC).", "PBEsol relaxation in VASP, 9 runs (5 atoms): 25 to 494 s each on 8 vCPUs (AMD EPYC, Intel Xeon).", "PBEsol elastic band in VASP, 3 runs (5 atoms): 321 to 1,855 s each on 32 vCPUs (AMD EPYC, Intel Xeon).", "PBEsol single point and bands in a field in VASP, 6 runs (5 atoms): 71 to 163 s each on 8 vCPUs (AMD EPYC).", "PBEsol single point and bands in VASP (5 atoms): 50 s on 8 vCPUs (AMD EPYC).", "PBEsol single point and bands in a field in VASP, 6 runs (5 atoms): 56 to 91 s each on 16 vCPUs (AMD EPYC, Intel Xeon).", "PBEsol single point and bands in VASP (5 atoms): 60 s on 16 vCPUs (AMD EPYC).", "LDA relaxation in VASP, 9 runs (5 atoms): 35 to 748 s each on 8 vCPUs (AMD EPYC, Intel Xeon).", "LDA elastic band in VASP, 3 runs (5 atoms): 258 to 1,836 s each on 32 vCPUs (AMD EPYC, Intel Xeon).", "LDA single point and bands in a field in VASP, 6 runs (5 atoms): 89 to 167 s each on 8 vCPUs (AMD EPYC).", "LDA single point and bands in VASP (5 atoms): 67 s on 8 vCPUs (AMD EPYC).", "LDA single point and bands in a field in VASP, 6 runs (5 atoms): 43 to 145 s each on 16 vCPUs (AMD EPYC, Intel Xeon).", "LDA single point and bands in VASP (5 atoms): 85 s on 16 vCPUs (AMD EPYC).", "HSE06 single point in VASP, 3 runs (5 atoms): 219 to 508 s each on 32 vCPUs (AMD EPYC)."]}